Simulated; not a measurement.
{"series": "In in place of Ta at the dislocations of Ta", "what_changes": "the dislocation", "about": "These values are gathered from the members' own records, and the series may have further members that aren't given here. A pair of members is compared in the methods that have both. The methods disagree on it if two put it in opposite orders, each by more than any stated margin, and it's otherwise too close to tell if one is within that margin. Signs are counted likewise. A percentage is null where the mean size is within the margin. Agreement between methods doesn't show that they're right.", "quantities": [{"quantity": "the binding energy at the best place found, in eV (positive for attraction)", "methods_and_checks": ["Plane-wave PAW DFT, on periodic arrays of dislocations 1 to 4 nm apart. PBEsol relaxed the structures, or RPBE those of Fe, Co and Ni, and the other methods are single points. This kind of calculation narrowly missed its check against measurements. r²SCAN gave 9 of 13 bindings within a factor of 1.5 (median error 18%), while H in Al, N in Fe, O in Ta and Ag in Al were 36 to 70% too weak. Differences between like cases had 13 of 16 signs right, but a median error of 53%, where 50% was allowed. That covers only the hosts Al, Fe, Ni, Cu, Ag, Ta and W."], "members": [{"member": "1/2⟨111⟩ 71° mixed dislocation", "PBEsol": 0.11, "r²SCAN": 0.07}, {"member": "1/2⟨111⟩ edge dislocation", "PBEsol": 0.2, "r²SCAN": 0.13, "RPBE": 0.2}, {"member": "1/2⟨111⟩ screw dislocation", "PBEsol": 0.04, "r²SCAN": 0.04, "RPBE": 0.06}, {"member": "⟨100⟩ edge dislocation", "PBEsol": 0.31, "r²SCAN": 0.21, "RPBE": 0.3}]}]}